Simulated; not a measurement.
{"reaction": "MoO2(acac)2 + CH3OH → MoO2(CH3O)(acac) + Hacac", "what": "Protolysis in the gas: the CH3O of CH3OH takes the place of acac on Mo, and that leaves with its H.", "abbreviations": {"Hacac": "acetylacetone (enol), C5H8O2", "acac": "acetylacetonate, C5H7O2"}, "about": "One reaction of two uncharged molecules in the gas. The first is a precursor for atomic layer or chemical vapour deposition, a fragment of one or the product of its earlier exchanges, and the other a co-reactant, etchant, by-product or radical that it may meet. Such reactions run where doses overlap, and are only analogues of those on a surface. The reaction was listed by rule, so the same pair may react faster in another way, and its molecules may never have been made. Each is taken as a monomer, though some, such as BH3 and many of Al's, dimerise. Formulas show which atoms are joined, and no multiple bonds.", "method": {"program": "PySCF 2.15.1, in Gaussian basis sets with density fitting. Elements beyond Kr have scalar-relativistic core potentials, and lighter ones no relativity.", "search": "The learned potential OrbMol-v2 searched each molecule's shapes, conformers and spins. It sought the path from random guesses with the bonds half made, and by drawing the free molecules together, and followed each saddle down on both sides. Isomers of one complex are taken to interconvert freely.", "structures": "The lowest few forms of each molecule and the lowest path's saddles were relaxed in ωB97X-D3(BJ), in def2-TZVP with def2-SVP on C and H. So were that path's intermediates, and the reactants' complex and the deepest one where the potential binds them by over 34 kJ/mol, in one whole spin. That functional also gave the harmonic vibrations (by finite differences), the dipoles, the Mayer bond orders and the Hirshfeld charges, whose free atoms are spherical, spin-restricted Hartree–Fock ones.", "energies": "Single points on those structures in def2-TZVPD, with no counterpoise correction. ωB97M-V is the main method, and each molecule has the spin that is lowest in it. Open shells are unrestricted, and so is a singlet saddle, pair's complex or molecule with a partly filled d shell, where ωB97X-D3(BJ) finds that lower. Those states were tested for stability only in that functional, from which the others start. The d⁰ molecules of Cr, Ru and Os were tested too, unless a doubt says otherwise, but are taken as open shells only where all four functionals prefer that by 8 kJ/mol or more, since exact exchange favours it. Other singlet molecules are restricted and untested. r²SCAN has no exact exchange, and usually puts barriers too low. Spin–orbit coupling is left out, but for the levels of free O, OH and halogen atoms, which are from separate first-order PBE0 runs in our DFT code.", "thermal_terms": "Ideal gases at 1 bar, of rigid rotors with unscaled harmonic vibrations, each in one conformer. The entropy of modes under about 100 cm⁻¹ is damped by Grimme's formula. All the methods share these terms.", "rates": "Transition-state theory from the free reactants over each saddle, with Eckart's tunnelling. That is in series with their meeting, as hard spheres 5 Å across, and with the products' parting, by detailed balance with such a meeting (or for a single product, with its falling apart at kT/h). They're forward rates, in the limit of high pressure, with any complex in a steady state. An error of 10 kJ/mol changes one eightfold at 300 °C. The shared entropies' error can be tenfold too, and isn't in the spread."}, "known_errors": ["Against measurements on small molecules, ωB97M-V missed three of our five marks. Its reaction enthalpies are off by 7 kJ/mol on average (8%) in 27 cases with no transition metal, which passed, and by 20 (24%) in 14 with one, which missed. Its 16 rates of abstraction are off threefold on average, which passed. Its 12 other rates are off twentyfold, and their changes between like cases by 106%, which missed. The worst are its only two of transition metals: Ti(NMe2)4 with NH3 is ten million times too slow, for no known reason, and Fe(CO)4 with H2, which changes spin, 20,000 times too fast. Its 20 activation energies are off by 7 kJ/mol (42%), which missed. In that order CCSD(T), which lacks that Ti case, is off by 6%, 16%, elevenfold, eightfold and 21%. Four more cases have no calculated rate. Nearly all the rates are of silanes and germanes, and none is of Mo, W, Ru, Rh or Ir, nor of an exchange between centres, a silylation, an addition to an oxo or a transfer of O.", "In 47 random cases with a rate, most of them small, a separate search from other random starts gave one over ten times higher in 1 (2%), by 300,000 times, and over ten times lower in 2.", "DFT refines only the potential's lowest saddle for a stage, unless that fails. "], "molecules": {"MoO2(acac)2": {"spin": "singlet", "reacting_bonds": ["Mo–O 2.00 Å, order 0.58; summed over that group's 2 donor atoms, 0.95"], "charges_e": ["Mo +0.93"], "dipole_D": 7.13, "symmetry_number": 2}, "CH3OH": {"spin": "singlet", "reacting_bonds": ["H–O 0.96 Å, order 0.98"], "dipole_D": 1.78, "symmetry_number": 1}, "MoO2(CH3O)(acac)": {"spin": "singlet", "reacting_bonds": ["Mo–O 1.87 Å, order 0.98"], "charges_e": ["Mo +0.96"], "dipole_D": 6.78, "symmetry_number": 1}, "Hacac": {"spin": "singlet", "reacting_bonds": ["H–O 1.01 Å, order 0.86"], "dipole_D": 3.23, "symmetry_number": 1}}, "reaction_enthalpy_at_298_K_kJ_mol": {"ωB97M-V": 25.8, "PW6B95-D3(BJ)": 22.3, "PBE0-D3(BJ)": 14.4, "r²SCAN-D4": 16.5, "range": "11.4 kJ/mol, 58% of their mean size", "signs": "agree"}, "of_which_zero_point_kJ_mol": 1.8, "reaction_entropy_at_298_K_J_mol_K": 33.9, "ωB97M-V_reaction_free_energy_at_1_bar_kJ_mol": {"100 °C": 13.0, "200 °C": 9.3, "300 °C": 5.7, "400 °C": 2.1}, "paths": [{"whole_spin": "singlet", "tries": 176, "path": "The lowest found. A lower one may exist.", "stages": [{"saddle_between": "the reactants' complex and the products' complex, by descents on the potential, whose saddle is like this one", "imaginary_mode_cm-1": "636i", "enthalpy_over_the_free_reactants_at_298_K_kJ_mol": {"ωB97M-V": -15.7, "PW6B95-D3(BJ)": -11.0, "PBE0-D3(BJ)": -19.0, "r²SCAN-D4": -25.0, "range": "14.0 kJ/mol, 79% of their mean size", "signs": "agree"}, "of_which_zero_point_kJ_mol": -4.3, "entropy_at_298_K_J_mol_K": -174.6, "parting": ["Mo–O 2.15 Å, order 0.38", "H–O 1.18 Å, order 0.52"], "forming": ["Mo–O 2.02 Å, order 0.59", "H–O 1.22 Å, order 0.52"], "charge_on_the_first_reactants_atoms_e": -0.06, "structure_Å": "Mo 0.00 0.00 0.00; C -0.05 -1.00 -4.09; H 0.56 -1.45 -4.88; H 0.25 0.05 -3.94; H -1.10 -1.00 -4.40; C 0.05 -1.75 -2.78; O -0.42 -1.16 -1.76; C 0.58 -3.05 -2.77; H 0.96 -3.43 -3.72; C 0.57 -3.95 -1.69; C 1.10 -5.35 -1.91; H 1.92 -5.53 -1.21; H 0.30 -6.07 -1.67; H 1.45 -5.51 -2.94; O 0.15 -3.74 -0.51; C 2.09 2.44 -2.92; H 1.19 2.56 -3.54; H 2.16 3.34 -2.28; H 2.98 2.39 -3.56; C 1.94 1.23 -2.04; O 0.89 1.26 -1.29; C 2.87 0.20 -2.08; H 3.71 0.30 -2.77; C 2.82 -0.93 -1.22; C 3.90 -1.98 -1.32; H 3.49 -2.81 -1.92; H 4.13 -2.37 -0.32; H 4.81 -1.61 -1.81; O 1.92 -1.12 -0.37; O -1.52 0.69 -0.03; O 0.68 0.58 1.42; C 0.01 -2.20 2.07; H -0.41 -1.51 2.82; H -0.34 -3.23 2.27; H 1.11 -2.17 2.13; O -0.43 -1.82 0.77; H -0.18 -2.69 0.01"}], "lowest_complexes_found": [{"what": "the reactants' complex", "enthalpy_over_the_free_reactants_at_298_K_kJ_mol": {"ωB97M-V": -35.2, "PW6B95-D3(BJ)": -33.0, "PBE0-D3(BJ)": -35.4, "r²SCAN-D4": -35.9, "range": "2.9 kJ/mol, 8% of their mean size", "signs": "agree"}, "entropy_at_298_K_J_mol_K": -149.8, "parting": ["Mo–O 2.00 Å, order 0.58; summed over that group's 2 donor atoms, 0.87", "H–O 0.97 Å, order 0.95"], "forming": ["Mo–O 4.20 Å, order 0.00", "H–O 1.89 Å, order 0.00"], "charge_on_the_first_reactants_atoms_e": 0.07}]}], "rates": {"°C": [100, 200, 300, 400], "log10_rate_constant_cm3_per_molecule_and_s": {"ωB97M-V": [-13.4, -13.7, -13.9, -14.0], "PW6B95-D3(BJ)": [-14.0, -14.2, -14.3, -14.3], "PBE0-D3(BJ)": [-12.9, -13.3, -13.6, -13.7], "r²SCAN-D4": [-12.1, -12.7, -13.0, -13.3], "range": [1.9, 1.5, 1.3, 1.0]}, "ωB97M-V_log10_chance_per_collision": [-4.0, -4.4, -4.6, -4.7], "ωB97M-V_limited_at_300_°C_by": "a saddle", "ωB97M-V_tunnelling_factor_at_the_highest_saddle": [1.0, 1.0, 1.0, 1.0]}, "doubts": ["Some of these results are doubtful; see the notes after them."], "notes_on_the_results": {"doubts": ["Its highest saddle lies below the free reactants in electronic energy, where transition-state theory overstates the rate. No barrier was sought on the way into the complex before it."]}, "run_times": ["search over shapes, conformers and spins, with the learned potential OrbMol-v2 (31 atoms): 189 s on 16 vCPUs (AMD EPYC).", "ωB97X-D3(BJ) relaxations and vibrations, and single points in four functionals, in PySCF (31 atoms): 3,719 s on 32 vCPUs (AMD EPYC).", "search over shapes, conformers and spins, with the learned potential OrbMol-v2, 3 runs (6 to 22 atoms): 12 to 132 s each on 4 vCPUs (AMD EPYC).", "ωB97X-D3(BJ) relaxations and vibrations, and single points in four functionals, in PySCF (6 atoms): 31 s on 4 vCPUs (AMD EPYC).", "ωB97X-D3(BJ) relaxations and vibrations, and single points in four functionals, in PySCF (22 atoms): 1,851 s on 16 vCPUs (AMD EPYC).", "ωB97X-D3(BJ) relaxations and vibrations, and single points in four functionals, in PySCF (15 atoms): 399 s on 8 vCPUs (AMD EPYC).", "search for a reaction's path, with the learned potential OrbMol-v2, 2 runs (37 atoms): 1,573 to 1,986 s each on 16 vCPUs (AMD EPYC, Intel Xeon).", "ωB97X-D3(BJ) saddle search and vibrations, and single points in four functionals, in PySCF (37 atoms): 5,827 s on 32 vCPUs (AMD EPYC).", "ωB97X-D3(BJ) relaxation of a complex, its vibrations, and single points in four functionals, in PySCF (37 atoms): 7,157 s on 32 vCPUs (AMD EPYC)."]}